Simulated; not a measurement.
{"series": "Wet etching by F⁻, with 3 further water molecules: Si(OSiH₃)–OSiH₃, with OH or F on the centre", "what_changes": "the number of F groups on the centre", "about": "These values are gathered from the members' own records, and the series may have further members that aren't given here. A pair of members is compared in the methods that have both. The methods disagree on it if two put it in opposite orders, each by more than any stated margin, and it's otherwise too close to tell if one is within that margin. Signs are counted likewise. A percentage is null where the mean size is within the margin. Agreement between methods doesn't show that they're right.", "quantities": [{"quantity": "the free-energy barrier at 25 °C, in kJ/mol, as the largest rise from the separate reactants, their complex or an intermediate", "methods_and_checks": ["Each cluster is a free molecule, whose name gives the bond that breaks after a dash, or as atoms 1 and 2 of its SMILES, and one step's rate isn't a film's etch rate. The functionals' values are def2-TZVPD single points by PySCF 2.15.1, in SMD water unless another continuum is named, on B3LYP-D4's structures, which a learned potential proposed, and with B3LYP-D4's vibrations. Any CCSD(T) is Psi4 1.11's DLPNO, with MP2's correction to the basis limit and ωB97M-V's solvation. The separate reactants are the cluster alone, and the etchant with its waters, each at 1 mol/L but for water, which is pure. Every method's barrier is along the path whose top is the lowest found by ωB97M-V, though it may start from a minimum beside that path, and every method's highest free energy is on that same path, which needn't be the lowest by the other methods. These calculations missed their check against measurements. ωB97M-V's barriers are 13 kJ/mol (17%) off on average for molecules in water, and order 49 of 53 clearly different pairs rightly, but its differences are about as far off as the measured ones are large. Against films' etch rates it's 27 kJ/mol (30%) off for Si, Ge and their compounds, and 44 (54%) too low for metals' oxides. It orders only 24 of 35 clear pairs of films rightly, and wrongly makes nitride faster than silica in dilute HF, and Ge slower than Si in H₂O₂."], "members": [{"member": "Si(OSiH₃)(OH)₂–OSiH₃", "note": "Associative.", "ωB97M-V": 66.3, "PBE0-D3(BJ)": 67.0, "r²SCAN-D4": 54.9, "LC-ωPBE-D3(BJ)": 78.0, "CCSD(T)": 72.0, "ωB97M-V in C-PCM": 56.3}, {"member": "Si(OSiH₃)(OH)F–OSiH₃", "note": "Associative.", "ωB97M-V": 69.5, "PBE0-D3(BJ)": 69.0, "r²SCAN-D4": 57.3, "LC-ωPBE-D3(BJ)": 80.0, "CCSD(T)": 75.4, "ωB97M-V in C-PCM": 66.4}, {"member": "Si(OSiH₃)F₂–OSiH₃", "note": "Associative.", "ωB97M-V": 56.8, "PBE0-D3(BJ)": 53.1, "r²SCAN-D4": 41.0, "LC-ωPBE-D3(BJ)": 51.9, "CCSD(T)": 74.4, "ωB97M-V in C-PCM": 61.2}], "agreement": {"margin": 4.0, "all methods": {"on_each_member's_sign": {"agree": 3, "disagree": 0}, "on_each_pair's_order": {"agree": 0, "disagree": 1, "too_close_to_tell": 2}}, "PBE0-D3(BJ) against ωB97M-V": {"on_each_member's_sign": {"agree": 3, "disagree": 0}, "on_each_pair's_order": {"agree": 2, "disagree": 0, "too_close_to_tell": 1}, "mean_difference": -1.17, "mean_absolute_difference_as_percent_of_the_mean_size": 2.5, "mean_absolute_difference_in_changes_between_members_as_percent_of_their_mean_size": 34.6}, "r²SCAN-D4 against ωB97M-V": {"on_each_member's_sign": {"agree": 3, "disagree": 0}, "on_each_pair's_order": {"agree": 2, "disagree": 0, "too_close_to_tell": 1}, "mean_difference": -13.1, "mean_absolute_difference_as_percent_of_the_mean_size": 20.5, "mean_absolute_difference_in_changes_between_members_as_percent_of_their_mean_size": 34.6}, "LC-ωPBE-D3(BJ) against ωB97M-V": {"on_each_member's_sign": {"agree": 3, "disagree": 0}, "on_each_pair's_order": {"agree": 2, "disagree": 0, "too_close_to_tell": 1}, "mean_difference": 5.77, "mean_absolute_difference_as_percent_of_the_mean_size": 14.1, "mean_absolute_difference_in_changes_between_members_as_percent_of_their_mean_size": 130.7}, "CCSD(T) against ωB97M-V": {"on_each_member's_sign": {"agree": 3, "disagree": 0}, "on_each_pair's_order": {"agree": 0, "disagree": 0, "too_close_to_tell": 3}, "mean_difference": 9.73, "mean_absolute_difference_as_percent_of_the_mean_size": 15.2, "mean_absolute_difference_in_changes_between_members_as_percent_of_their_mean_size": 93.7}, "ωB97M-V in C-PCM against ωB97M-V": {"on_each_member's_sign": {"agree": 3, "disagree": 0}, "on_each_pair's_order": {"agree": 1, "disagree": 1, "too_close_to_tell": 1}, "mean_difference": -2.9, "mean_absolute_difference_as_percent_of_the_mean_size": 9.1, "mean_absolute_difference_in_changes_between_members_as_percent_of_their_mean_size": 113.4}}}, {"quantity": "the path's highest free energy above the separate reactants at 25 °C, in kJ/mol", "methods_and_checks": ["Each cluster is a free molecule, whose name gives the bond that breaks after a dash, or as atoms 1 and 2 of its SMILES, and one step's rate isn't a film's etch rate. The functionals' values are def2-TZVPD single points by PySCF 2.15.1, in SMD water unless another continuum is named, on B3LYP-D4's structures, which a learned potential proposed, and with B3LYP-D4's vibrations. Any CCSD(T) is Psi4 1.11's DLPNO, with MP2's correction to the basis limit and ωB97M-V's solvation. The separate reactants are the cluster alone, and the etchant with its waters, each at 1 mol/L but for water, which is pure. Every method's barrier is along the path whose top is the lowest found by ωB97M-V, though it may start from a minimum beside that path, and every method's highest free energy is on that same path, which needn't be the lowest by the other methods. These calculations missed their check against measurements. ωB97M-V's barriers are 13 kJ/mol (17%) off on average for molecules in water, and order 49 of 53 clearly different pairs rightly, but its differences are about as far off as the measured ones are large. Against films' etch rates it's 27 kJ/mol (30%) off for Si, Ge and their compounds, and 44 (54%) too low for metals' oxides. It orders only 24 of 35 clear pairs of films rightly, and wrongly makes nitride faster than silica in dilute HF, and Ge slower than Si in H₂O₂."], "members": [{"member": "Si(OSiH₃)(OH)₂–OSiH₃", "ωB97M-V": 66.3, "PBE0-D3(BJ)": 67.0, "r²SCAN-D4": 54.9, "LC-ωPBE-D3(BJ)": 78.0, "CCSD(T)": 72.0, "ωB97M-V in C-PCM": 56.3}, {"member": "Si(OSiH₃)(OH)F–OSiH₃", "ωB97M-V": 69.4, "PBE0-D3(BJ)": 69.0, "r²SCAN-D4": 55.7, "LC-ωPBE-D3(BJ)": 80.0, "CCSD(T)": 75.4, "ωB97M-V in C-PCM": 61.9}, {"member": "Si(OSiH₃)F₂–OSiH₃", "ωB97M-V": 47.7, "PBE0-D3(BJ)": 52.9, "r²SCAN-D4": 31.0, "LC-ωPBE-D3(BJ)": 51.9, "CCSD(T)": 70.3, "ωB97M-V in C-PCM": 49.1}], "agreement": {"margin": 4.0, "all methods": {"on_each_member's_sign": {"agree": 3, "disagree": 0}, "on_each_pair's_order": {"agree": 1, "disagree": 0, "too_close_to_tell": 2}}, "PBE0-D3(BJ) against ωB97M-V": {"on_each_member's_sign": {"agree": 3, "disagree": 0}, "on_each_pair's_order": {"agree": 2, "disagree": 0, "too_close_to_tell": 1}, "mean_difference": 1.83, "mean_absolute_difference_as_percent_of_the_mean_size": 3.4, "mean_absolute_difference_in_changes_between_members_as_percent_of_their_mean_size": 25.8}, "r²SCAN-D4 against ωB97M-V": {"on_each_member's_sign": {"agree": 3, "disagree": 0}, "on_each_pair's_order": {"agree": 2, "disagree": 0, "too_close_to_tell": 1}, "mean_difference": -13.9, "mean_absolute_difference_as_percent_of_the_mean_size": 22.8, "mean_absolute_difference_in_changes_between_members_as_percent_of_their_mean_size": 24.4}, "LC-ωPBE-D3(BJ) against ωB97M-V": {"on_each_member's_sign": {"agree": 3, "disagree": 0}, "on_each_pair's_order": {"agree": 2, "disagree": 0, "too_close_to_tell": 1}, "mean_difference": 8.83, "mean_absolute_difference_as_percent_of_the_mean_size": 14.4, "mean_absolute_difference_in_changes_between_members_as_percent_of_their_mean_size": 34.6}, "CCSD(T) against ωB97M-V": {"on_each_member's_sign": {"agree": 3, "disagree": 0}, "on_each_pair's_order": {"agree": 1, "disagree": 0, "too_close_to_tell": 2}, "mean_difference": 11.4, "mean_absolute_difference_as_percent_of_the_mean_size": 18.7, "mean_absolute_difference_in_changes_between_members_as_percent_of_their_mean_size": 77.9}, "ωB97M-V in C-PCM against ωB97M-V": {"on_each_member's_sign": {"agree": 3, "disagree": 0}, "on_each_pair's_order": {"agree": 2, "disagree": 0, "too_close_to_tell": 1}, "mean_difference": -5.37, "mean_absolute_difference_as_percent_of_the_mean_size": 10.3, "mean_absolute_difference_in_changes_between_members_as_percent_of_their_mean_size": 52.5}}}]}